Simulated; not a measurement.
{"formula": "La4MnSe7", "space_group": "Cm", "property": "surface energy and band edges", "of": {"face": "(0 0 1)", "terminations": ["Se, with La at 0.38 Å beneath it as cut", "Se, with Mn at 0.93 Å, Se at 1.86 Å and La at 2.48 Å beneath it as cut"]}, "method": {"name": "r²SCAN+rVV10 on a slab", "program": "dft"}, "notes": ["The slab's two sides differ, so its energy and stress are their means, and any pair of numbers is in the order of the terminations.", "The slab is bare and stoichiometric. A learned potential (PET-OMat) chose its cut.", "The remaining notes are on the crystal's structure and ground state.", "Without a U, the gap in r²SCAN+rVV10 of a compound with moments on an open d shell can be several times too narrow.", "r²SCAN+rVV10 can choose the wrong magnetic order, or give one to a crystal that really has none."], "caution": "Some of these results are doubtful; see the notes after them.", "values": {"mean_surface_energy_J_per_m2": null, "ionisation_energy_eV": null, "electron_affinity_eV": null}, "structure": {"cell": {"a": 13.618, "b": 4.175, "c": 12.253, "beta": 105.72}, "sites": [["La", "2a", 0, 0, 0], ["La", "2a", 0.1083, 0, 0.4507], ["La", "2a", 0.3104, 0, 0.2194], ["La", "2a", 0.6934, 0, 0.8046], ["Mn", "2a", 0.8775, 0, 0.5823], ["Se", "2a", 0.0307, 0, 0.7725], ["Se", "2a", 0.2762, 0, 0.6614], ["Se", "2a", 0.3365, 0, 0.962], ["Se", "2a", 0.4762, 0, 0.5039], ["Se", "2a", 0.6614, 0, 0.0636], ["Se", "2a", 0.7394, 0, 0.3757], ["Se", "2a", 0.9646, 0, 0.2251]], "relaxed_in": "r²SCAN+rVV10", "starting_structure": "a guess, made by putting other elements into another crystal's structure, and relaxing or resizing it with learned potentials", "slab": {"atoms": 48, "thickness_A": 23.6, "surface_cell": {"a": 7.12, "b": 8.35, "gamma": 107.0}}}, "ground_state": {"method": "r²SCAN+rVV10", "program": "dft", "energy_above_hull_meV_per_atom": 69, "magnetic_order": "antiferromagnetic"}, "notes_on_the_results": {"notes": ["As cut, the slab has an electric field inside, from a polar cut or from charge that passes between its sides, and it wasn't relaxed. Another termination of this face needn't have one. Such a field tilts a slab's levels, and makes its energy depend on its thickness. So its figures are unreliable, and none is given as a value.", "The cut breaks 7.0 La–Se (3.13 Å) and 3.5 Mn–Se (2.67 Å) bonds per nm², besides 3.5 La–Se (4.05 Å) contacts, for the two new faces together."], "on_the_method": {"known_error": "None applies, since it gives no value."}}, "run_times": {"this_property": ["The learned potential PET-OMat, first guess at the structure, which DFT may not use (24 atoms): 11 s on 4 vCPUs (AMD EPYC).", "The learned potential PET-OMat, screening and relaxations of candidate slabs, 6 runs: from 12 s (at most 96 atoms) to 4.5 min (at most 96 atoms, 13 faces) on 16 vCPUs (Intel Xeon), summing to 11 min.", "r²SCAN+rVV10 single point, 17 runs (spin-polarised): from 13 s (24 atoms, 21 k-points) to 22 min (96 atoms, 9 k-points, cell with vacuum) on 16 vCPUs, summing to 78 min.", "r²SCAN+rVV10 single point, 7 runs (spin-polarised): from 3.9 min (24 atoms, 396 k-points) to 80 min (144 atoms, 18 k-points, cell with vacuum) on 32 vCPUs (Intel Xeon), summing to 2.5 h.", "r²SCAN+rVV10 relaxation in a fixed cell, 2 runs (2 k-points, spin-polarised, cell with vacuum): 4.5 min (120 atoms, 6 steps) and 9.0 min (192 atoms, 7 steps) on 32 vCPUs (Intel Xeon).", "r²SCAN+rVV10 relaxation in a fixed cell, 2 runs (2 k-points, spin-polarised, cell with vacuum): 5.8 min (96 atoms, 8 steps) and 17 min (144 atoms, 6 steps) on 16 vCPUs (Intel Xeon).", "r²SCAN+rVV10 single point with band energies (192 atoms, 2 k-points, bands at 10 k-points, spin-polarised, cell with vacuum): 51 min on 32 vCPUs (Intel Xeon).", "r²SCAN+rVV10 single point with band energies, 2 runs (spin-polarised): 28 s (24 atoms, 12 k-points, bands at 1 k-point) and 27 min (144 atoms, 3 k-points, bands at 10 k-points, cell with vacuum) on 16 vCPUs (Intel Xeon).", "HSE06 single point with band energies (24 atoms, 12 k-points, bands at 3 k-points, spin-polarised): 88 s on 32 vCPUs (Intel Xeon).", "PBEsol+U single point (24 atoms, 4 k-points, spin-polarised): 16 s on 4 vCPUs (AMD EPYC).", "HSE06 single point (24 atoms, 12 k-points, spin-polarised): 49 s on 32 vCPUs (AMD EPYC).", "Together these used 154 vCPU-hours.", "These runs were for 7 cuts of its faces together."]}}